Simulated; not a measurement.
{"formula": "La4Ni2In3", "space_group": "P2/m", "property": "Bader charges", "method": {"name": "r²SCAN, with Bader's analysis of the density", "program": "our DFT code", "known_error": "In our tests on over 100 crystals, our DFT code's and VASP's mean charges of an element differed by 0.01 e in the median, and by about 0.3 e at most, in perchlorates, where our DFT code's match a calculation with all the electrons."}, "notes": ["Sites are numbered by element in the order of the structure's list, and are given only where an element's atoms differ by 0.05 e or more.", "A Bader charge is not an oxidation state: in a salt it's usually smaller, and in an alloy it also counts how the atoms share the space.", "Our own script averages the atoms' charges, and gives any maximum of the density on a bond between two like atoms of a non-metal or metalloid to those atoms.", "Electrons between the atoms, as in an electride, count as an atom's unless the density has a maximum there."], "values": {"mean_charges_e": {"La": 1.22, "Ni": -1.02, "In": -0.95}, "charges_of_unlike_sites_e": {"La1": 1.14, "La2": 1.3, "In1": -0.78, "In2": -1.03}, "mean_basin_volumes_Å3": {"La": 24.7, "Ni": 19.9, "In": 33.4}}, "structure": {"cell": {"a": 7.681, "b": 3.833, "c": 8.67, "beta": 110.71}, "sites": [["La", "2m", 0.0915, 0, 0.7197], ["La", "2m", 0.395, 0, 0.1895], ["Ni", "2n", 0.3335, 0.5, 0.9285], ["In", "1b", 0, 0.5, 0], ["In", "2n", 0.2963, 0.5, 0.4919]], "relaxed_in": "r²SCAN", "starting_structure": "a guess, made by putting other elements into another crystal's structure, and relaxing or resizing it with learned potentials"}, "ground_state": {"method": "r²SCAN", "program": "our DFT code", "energy_above_hull_meV_per_atom": 16, "magnetic_order": "none"}, "run_times": {"this_property": ["Our DFT code, r²SCAN single point with Bader charges (9 atoms, 378 k-points): 16 s on 16 vCPUs (AMD EPYC)."]}}